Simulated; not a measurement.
{"material": "F-43m SiC(110) on R-3m Bi₂Te₃(0001)", "family": "junctions of semiconductors and insulators", "design": {"substrate": "Bi2Te3", "film": "SiC", "fit": 1}, "method": "One abrupt interface between two stoichiometric slabs in vacuum, at 0 K, with the film strained to the substrate. Indices are on the axes of each space group's standard setting. Each crystal was relaxed beforehand in r²SCAN+rVV10 in VASP. The learned potential PET-MAD ranked its faces and endings, and with D3 chose the arrangement, and but for magnetic metals and some other magnets set the film's thinning and inner displacements and each slab's far face, which DFT holds as they are. r²SCAN+rVV10 in our DFT code (PAW, 480 eV, dipole correction) relaxed up to 6 Å on each side of the interface, and the same atoms of each slab alone, for up to three pairs of endings. The values are those of the pair with the highest work of separation less the cost of its two cuts, which is the potential's less what the bare slabs gain in DFT. Band edges are those of the unstrained bulk crystals in HSE06, plus any spin–orbit shift, lined up by the atoms' potentials in each slab's middle, and followed to the interface along any field there. The spin–orbit shifts of Bi₂Te₃ are HSE06's own, on that build. They're how far the whole zone's edges move, against the mean potential, when the coupling is turned on.", "check_against_measurements": {"summary": "The valence offsets were compared with published measurements on 103 pairs, whatever face was measured, and the conduction offsets on 40, many of them derived from measured gaps. They were 0.91 and 0.93 eV off (root mean square). Half of the valence offsets were within 0.38 eV, but 19 missed by over 1 eV, and the worst by 3.9 eV. Sorted afterwards, those with a face that is said to be made neutral by a partly filled plane, or with a warning of a field, did no better than predicting no change, and those with a gap of over 6 eV were about 1.2 eV off. The work and the dipole are unchecked. About a fifth of the library was added after this comparison: most of its magnets, ordered alloys and semimetals, every crystal of over 24 atoms, and those with Pr, Nd or a noble gas.", "properties": {"valence offset": {"bar": "missed, with a mean error in a change of 0.92 eV, against a bar of 0.35 and 1.76 for predicting no change", "least_change_taken_as_resolved": "0.95 eV"}, "conduction offset": {"bar": "missed, with a mean error in a change of 0.70 eV, against a bar of 0.35 and 1.42 for predicting no change", "least_change_taken_as_resolved": "0.95 eV"}}}, "known_limit": "Our DFT code often warns that a k-mesh, which is shifted off Γ, lacks the crystal's symmetry. For 107 bulk crystals with that warning, the HSE06 gaps were within 0.1 eV of VASP's. Its effect on the slabs is untested.", "warnings": ["Nothing tests how far the two crystals would react in time, or whether this interface could be grown. Other faces, endings or oxygen contents can give very different values."], "caution": "Some of these results are doubtful; see the notes after them.", "substrate": {"formula": "Bi2Te3", "space_group": "R-3m", "lattice_lengths_A": [4.393, 4.393, 31.582], "face": "(0001)", "cells_in_the_ending": 1, "outer_planes_before_relaxing": "Te, Bi at 1.7 Å", "on_the_relaxed_bare_face": "each element's outermost atom lies at a depth of 0.0 Å for Te and 1.7 Å for Bi", "hse06_gap_eV": 0.08, "r2scan_rvv10_gap_without_spin_orbit_coupling_eV": 0.72, "spin_orbit_coupling_included": true, "bare_ionisation_energy_eV": 5.3, "bare_electron_affinity_eV": 5.21}, "film": {"formula": "SiC", "space_group": "F-43m", "lattice_lengths_A": [4.35, 4.35, 4.35], "face": "(110)", "cells_in_the_ending": 1, "outer_planes_before_relaxing": "SiC, SiC at 1.5 Å", "on_the_relaxed_bare_face": "each element's outermost atom lies at a depth of 0.0 Å for C and 0.2 Å for Si", "note": "The lattice lengths are the unstrained crystal's, and the bare levels the strained film's.", "hse06_gap_eV": 2.22, "r2scan_rvv10_gap_without_spin_orbit_coupling_eV": 1.68, "spin_orbit_coupling_included": false, "bare_ionisation_energy_eV": 6.71, "bare_electron_affinity_eV": 4.48}, "fit": "5 cells of SiC(110) on 4 of Bi₂Te₃(0001), with [001] along [1-210], in 66.9 Å² and 180 atoms; the film is strained by +1.0% and −1.1% in the plane and −0.1% along its normal", "values": {"valence_offset_eV": -0.95, "conduction_offset_eV": 1.19, "work_of_separation_J_per_m2": 0.51, "shortest_distance_across_A": 2.23, "interface_dipole_eV": 0.46, "alignment": "straddling (type I), with the lower conduction edge in Bi₂Te₃ and the higher valence edge in Bi₂Te₃"}, "standard_errors": {}, "definitions": {"valence_offset_eV": "The film's valence edge less the substrate's.", "conduction_offset_eV": "The film's conduction edge less the substrate's.", "work_of_separation_J_per_m2": "The energy to part the interface into two relaxed slabs, with the film still strained.", "shortest_distance_across_A": "The shortest distance between an atom of the substrate and one of the film.", "interface_dipole_eV": "How far joining raises the film's levels against the substrate's, from where a common vacuum level puts them."}, "search": ["the learned potential PET-MAD, with D3's dispersion, relaxed 32 placings, and has a work of separation of 0.59 J/m² for this one", "Bi₂Te₃ ends, before relaxing and in one cell of its face, in Te, Bi at 1.7 Å", "SiC ends, before relaxing and in one cell of its face, in SiC, SiC at 1.5 Å"], "other_endings": [], "bonding": "shortest distance across 2.23 Å (C–Te, the film's atom first); contacts within 1.17 times their covalent radii and 0.7 Å of both atoms' shortest: C–Te 1.5 per nm² at 2.23 Å, Si–Te 6.0 per nm² at 2.60–2.91 Å, C–Bi 1.5 per nm² at 2.61 Å", "structure": {"cell_A": [[4.393, 0.0, 0.0], [0.0, 15.218, 0.0], [0.0, 0.0, 61.44]], "symbols": "Te Bi Te Bi Te Te Bi Te Bi Te Te Bi Te Bi Te Te Bi Te Bi Te Te Bi Te Bi Te Te Bi Te Bi Te Te Bi Te Bi Te Te Bi Te Bi Te Te Bi Te Bi Te Te Bi Te Bi Te Te Bi Te Bi Te Te Bi Te Bi Te Si C Si C Si C Si C Si C Si C Si C Si C Si C Si C Si C Si C Si C Si C Si C Si C Si C Si C Si C Si C Si C Si C Si C Si C Si C Si C Si C Si C Si C Si C Si C Si C Si C Si C Si C Si C Si C Si C Si C Si C Si C Si C Si C Si C Si C Si C Si C Si C Si C Si C Si C Si C Si C Si C Si C Si C Si C Si C Si C Si C", "substrate_atoms": 60, "positions_from_the_learned_potential_A": [[0.01, 0.0, 6.86], [2.2, 1.27, 8.57], [0.0, 2.54, 10.63], [0.0, 0.0, 12.67], [2.2, 1.27, 14.39], [0.0, 2.54, 17.4], [2.2, 3.8, 19.12], [2.2, 1.27, 21.16], [0.0, 2.54, 23.2], [2.2, 3.8, 24.92], [2.2, 1.27, 27.93], [4.39, 2.54, 29.65], [4.35, 0.02, 31.76], [3.34, 0.91, 35.26], [1.1, 2.94, 35.38], [2.2, 3.81, 6.86], [0.01, 5.08, 8.57], [2.2, 6.34, 10.63], [2.2, 3.8, 12.67], [4.39, 5.07, 14.39], [2.2, 6.34, 17.4], [4.39, 7.61, 19.12], [4.39, 5.07, 21.16], [2.2, 6.34, 23.2], [4.39, 7.61, 24.92], [0.0, 5.07, 27.93], [2.2, 6.34, 29.65], [2.04, 3.81, 31.68], [0.06, 5.2, 33.53], [1.94, 6.32, 35.66], [0.01, 7.61, 6.86], [2.2, 8.88, 8.57], [0.0, 10.15, 10.63], [0.0, 7.61, 12.67], [2.2, 8.88, 14.39], [0.0, 10.15, 17.4], [2.2, 11.41, 19.12], [2.2, 8.88, 21.16], [0.0, 10.15, 23.2], [2.2, 11.41, 24.92], [2.2, 8.88, 27.93], [4.39, 10.15, 29.65], [0.12, 7.59, 31.58], [2.3, 8.63, 33.74], [0.25, 9.94, 35.27], [2.2, 11.42, 6.86], [0.01, 12.69, 8.57], [2.2, 13.95, 10.63], [2.2, 11.41, 12.67], [4.39, 12.68, 14.39], [2.2, 13.95, 17.4], [4.39, 15.22, 19.12], [4.39, 12.68, 21.16], [2.2, 13.95, 23.2], [4.39, 15.22, 24.92], [0.0, 12.68, 27.93], [2.2, 13.95, 29.65], [2.15, 11.38, 31.82], [4.37, 12.84, 33.45], [1.81, 13.46, 36.25], [2.09, 13.58, 54.34], [1.25, 12.06, 54.58], [0.12, 12.06, 53.11], [3.44, 13.58, 53.08], [2.32, 13.58, 51.51], [1.21, 12.06, 51.53], [0.13, 12.06, 50.0], [3.42, 13.58, 49.99], [2.32, 13.58, 48.46], [1.22, 12.06, 48.46], [0.12, 12.06, 46.93], [3.41, 13.58, 46.93], [2.32, 13.58, 45.39], [1.22, 12.06, 45.39], [0.12, 12.06, 43.85], [3.41, 13.58, 43.85], [2.31, 13.58, 42.36], [1.22, 12.06, 42.34], [0.09, 12.04, 40.85], [3.42, 13.59, 40.85], [2.28, 13.57, 39.39], [1.19, 12.08, 39.33], [0.01, 12.06, 37.9], [3.34, 13.56, 37.87], [2.09, 1.41, 54.34], [1.25, 15.1, 54.58], [0.12, 15.1, 53.11], [3.44, 1.4, 53.08], [2.32, 1.41, 51.51], [1.21, 15.1, 51.53], [0.13, 15.1, 50.0], [3.42, 1.41, 49.99], [2.32, 1.41, 48.46], [1.22, 15.1, 48.46], [0.12, 15.1, 46.93], [3.41, 1.41, 46.93], [2.32, 1.41, 45.39], [1.22, 15.1, 45.39], [0.12, 15.1, 43.85], [3.41, 1.41, 43.85], [2.33, 1.42, 42.31], [1.22, 15.11, 42.33], [0.11, 15.11, 40.82], [3.42, 1.41, 40.75], [2.34, 1.38, 39.18], [1.23, 15.09, 39.29], [0.09, 15.01, 37.83], [3.52, 1.34, 37.66], [2.09, 4.45, 54.34], [1.25, 2.93, 54.58], [0.12, 2.93, 53.11], [3.44, 4.45, 53.08], [2.32, 4.45, 51.51], [1.21, 2.93, 51.53], [0.13, 2.93, 50.0], [3.42, 4.45, 49.99], [2.32, 4.45, 48.46], [1.22, 2.93, 48.46], [0.12, 2.93, 46.93], [3.41, 4.45, 46.93], [2.32, 4.45, 45.39], [1.22, 2.93, 45.39], [0.12, 2.93, 43.85], [3.41, 4.45, 43.85], [2.33, 4.45, 42.31], [1.22, 2.93, 42.3], [0.14, 2.93, 40.76], [3.43, 4.45, 40.77], [2.36, 4.46, 39.18], [1.27, 2.91, 39.19], [0.06, 2.95, 37.76], [3.5, 4.46, 37.75], [2.09, 7.49, 54.34], [1.25, 5.97, 54.58], [0.12, 5.97, 53.11], [3.44, 7.49, 53.08], [2.32, 7.49, 51.51], [1.21, 5.97, 51.53], [0.13, 5.97, 50.0], [3.42, 7.49, 49.99], [2.32, 7.49, 48.46], [1.22, 5.97, 48.46], [0.12, 5.97, 46.93], [3.41, 7.49, 46.93], [2.32, 7.49, 45.39], [1.22, 5.97, 45.39], [0.12, 5.97, 43.85], [3.41, 7.49, 43.85], [2.32, 7.49, 42.31], [1.22, 5.97, 42.31], [0.13, 5.97, 40.77], [3.41, 7.49, 40.77], [2.33, 7.51, 39.2], [1.26, 5.97, 39.23], [0.06, 5.98, 37.79], [3.46, 7.49, 37.75], [2.09, 10.54, 54.34], [1.25, 9.01, 54.58], [0.12, 9.01, 53.11], [3.44, 10.54, 53.08], [2.32, 10.54, 51.51], [1.21, 9.01, 51.53], [0.13, 9.01, 50.0], [3.42, 10.54, 49.99], [2.32, 10.54, 48.46], [1.22, 9.02, 48.46], [0.12, 9.02, 46.93], [3.41, 10.54, 46.93], [2.32, 10.54, 45.39], [1.22, 9.02, 45.39], [0.12, 9.02, 43.85], [3.41, 10.54, 43.85], [2.31, 10.53, 42.34], [1.21, 9.01, 42.31], [0.11, 9.01, 40.77], [3.39, 10.53, 40.81], [2.29, 10.56, 39.26], [1.21, 9.02, 39.19], [4.33, 9.07, 37.77], [3.4, 10.61, 37.82]], "relaxed_positions_A": [[0.01, 0.0, 6.86], [2.2, 1.27, 8.57], [0.0, 2.54, 10.63], [0.0, 0.0, 12.67], [2.2, 1.27, 14.39], [0.0, 2.54, 17.4], [2.2, 3.8, 19.12], [2.2, 1.27, 21.16], [0.0, 2.54, 23.2], [2.2, 3.8, 24.92], [2.2, 1.27, 27.93], [4.39, 2.54, 29.65], [4.35, 0.05, 31.8], [3.52, 0.78, 35.12], [1.18, 2.88, 35.39], [2.2, 3.81, 6.86], [0.01, 5.08, 8.57], [2.2, 6.34, 10.63], [2.2, 3.8, 12.67], [4.39, 5.07, 14.39], [2.2, 6.34, 17.4], [4.39, 7.61, 19.12], [4.39, 5.07, 21.16], [2.2, 6.34, 23.2], [4.39, 7.61, 24.92], [0.0, 5.07, 27.93], [2.2, 6.34, 29.65], [2.08, 3.81, 31.65], [0.14, 5.13, 33.61], [2.06, 6.33, 35.67], [0.01, 7.61, 6.86], [2.2, 8.88, 8.57], [0.0, 10.15, 10.63], [0.0, 7.61, 12.67], [2.2, 8.88, 14.39], [0.0, 10.15, 17.4], [2.2, 11.41, 19.12], [2.2, 8.88, 21.16], [0.0, 10.15, 23.2], [2.2, 11.41, 24.92], [2.2, 8.88, 27.93], [4.39, 10.15, 29.65], [0.11, 7.58, 31.56], [2.3, 8.61, 33.74], [0.24, 9.92, 35.29], [2.2, 11.42, 6.86], [0.01, 12.69, 8.57], [2.2, 13.95, 10.63], [2.2, 11.41, 12.67], [4.39, 12.68, 14.39], [2.2, 13.95, 17.4], [4.39, 15.22, 19.12], [4.39, 12.68, 21.16], [2.2, 13.95, 23.2], [4.39, 15.22, 24.92], [0.0, 12.68, 27.93], [2.2, 13.95, 29.65], [2.15, 11.4, 31.79], [4.42, 12.88, 33.44], [1.82, 13.59, 36.28], [2.11, 13.57, 54.37], [1.27, 12.05, 54.61], [0.14, 12.05, 53.15], [3.45, 13.57, 53.11], [2.33, 13.57, 51.54], [1.23, 12.05, 51.57], [0.14, 12.05, 50.03], [3.43, 13.57, 50.03], [2.33, 13.57, 48.5], [1.23, 12.05, 48.5], [0.13, 12.05, 46.96], [3.43, 13.57, 46.96], [2.33, 13.57, 45.43], [1.23, 12.05, 45.43], [0.13, 12.05, 43.89], [3.43, 13.57, 43.89], [2.32, 13.58, 42.38], [1.23, 12.05, 42.37], [0.11, 12.03, 40.88], [3.43, 13.58, 40.88], [2.3, 13.56, 39.41], [1.21, 12.07, 39.36], [-0.0, 12.06, 37.96], [3.36, 13.57, 37.9], [2.11, 1.4, 54.37], [1.27, 15.09, 54.61], [0.14, 15.09, 53.15], [3.45, 1.4, 53.11], [2.33, 1.4, 51.54], [1.23, 15.1, 51.57], [0.14, 15.1, 50.03], [3.43, 1.4, 50.03], [2.33, 1.4, 48.5], [1.23, 15.1, 48.5], [0.13, 15.1, 46.96], [3.43, 1.4, 46.96], [2.33, 1.4, 45.43], [1.23, 15.1, 45.43], [0.13, 15.1, 43.89], [3.43, 1.4, 43.89], [2.34, 1.41, 42.34], [1.23, 15.1, 42.36], [0.13, 15.11, 40.85], [3.43, 1.4, 40.78], [2.36, 1.38, 39.19], [1.25, 15.09, 39.33], [0.1, 15.02, 37.88], [3.55, 1.33, 37.66], [2.11, 4.44, 54.37], [1.27, 2.92, 54.61], [0.14, 2.92, 53.15], [3.45, 4.44, 53.11], [2.33, 4.44, 51.54], [1.23, 2.92, 51.57], [0.14, 2.92, 50.03], [3.43, 4.44, 50.03], [2.33, 4.44, 48.5], [1.23, 2.92, 48.5], [0.13, 2.92, 46.96], [3.43, 4.44, 46.96], [2.33, 4.44, 45.43], [1.23, 2.92, 45.43], [0.13, 2.92, 43.89], [3.43, 4.44, 43.89], [2.34, 4.44, 42.33], [1.23, 2.92, 42.33], [0.16, 2.92, 40.77], [3.44, 4.44, 40.8], [2.38, 4.45, 39.2], [1.29, 2.9, 39.2], [0.09, 2.95, 37.74], [3.51, 4.46, 37.76], [2.11, 7.49, 54.37], [1.27, 5.96, 54.61], [0.14, 5.96, 53.15], [3.45, 7.49, 53.11], [2.33, 7.49, 51.54], [1.23, 5.96, 51.57], [0.14, 5.96, 50.03], [3.43, 7.49, 50.03], [2.33, 7.49, 48.5], [1.23, 5.97, 48.5], [0.13, 5.97, 46.96], [3.43, 7.49, 46.96], [2.33, 7.49, 45.43], [1.23, 5.97, 45.43], [0.13, 5.97, 43.89], [3.43, 7.49, 43.89], [2.34, 7.48, 42.34], [1.24, 5.96, 42.35], [0.14, 5.96, 40.8], [3.43, 7.49, 40.81], [2.35, 7.5, 39.23], [1.29, 5.97, 39.27], [0.07, 5.98, 37.86], [3.48, 7.48, 37.76], [2.11, 10.53, 54.37], [1.27, 9.01, 54.61], [0.14, 9.01, 53.15], [3.45, 10.53, 53.11], [2.33, 10.53, 51.54], [1.23, 9.01, 51.57], [0.14, 9.01, 50.03], [3.43, 10.53, 50.03], [2.33, 10.53, 48.5], [1.23, 9.01, 48.5], [0.13, 9.01, 46.96], [3.43, 10.53, 46.96], [2.33, 10.53, 45.43], [1.23, 9.01, 45.43], [0.13, 9.01, 43.89], [3.43, 10.53, 43.89], [2.33, 10.52, 42.36], [1.23, 9.0, 42.35], [0.13, 9.01, 40.8], [3.4, 10.52, 40.84], [2.31, 10.55, 39.27], [1.24, 9.02, 39.23], [4.37, 9.06, 37.81], [3.42, 10.59, 37.83]], "largest_force_eV_per_A": 0.065}, "notes_on_the_results": {"warnings": ["Spin–orbit coupling may close or invert Bi₂Te₃'s gap, so its edges may be out by a few tenths of an eV.", "The joined cell has rearranged, moving an atom of Bi in Bi₂Te₃ by 2.0 Å, and another search could end elsewhere.", "The comparison with measurements had no search of the whole zone, and took every spin–orbit shift from r²SCAN, so it doesn't test how the edges of Bi₂Te₃ are found here."]}, "run_times": ["structure search with the learned potential PET-MAD and D3 (180 atoms): 771 s on 16 vCPUs (AMD EPYC).", "r²SCAN+rVV10 potentials and edges of a bulk crystal in our DFT code, 2 runs (2 to 5 atoms): 6 to 7 s each on 16 vCPUs (AMD EPYC, Intel Xeon).", "HSE06 band edges of a bulk crystal in our DFT code, 2 runs (2 to 5 atoms): 8 to 10 s each on 16 vCPUs (AMD EPYC, Intel Xeon).", "r²SCAN+rVV10 relaxation of a slab in our DFT code, 3 runs (60 to 180 atoms): 28 to 1,147 s each on 16 vCPUs (AMD EPYC, Intel Xeon).", "r²SCAN+rVV10 single point of a slab in our DFT code, 3 runs (60 to 180 atoms): 54 to 418 s each on 16 vCPUs (Intel Xeon).", "HSE06 band edges of Bi₂Te₃, at listed points and over the zone, in our DFT code (5 atoms): 14 s on 16 vCPUs (AMD EPYC).", "HSE06 band edges of Bi₂Te₃ over the zone, without and with spin–orbit coupling, each started from r²SCAN, in our DFT code (5 atoms): 174 s on 16 vCPUs (Intel Xeon).", "HSE06 band edges of SiC, at listed points and over the zone, in our DFT code (2 atoms): 7 s on 16 vCPUs (Intel Xeon)."]}